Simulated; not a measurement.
{"property": "binding of a point defect to a dislocation", "host": "Ag", "host_structure": "fcc", "dislocation": "1/2⟨110⟩ edge dislocation", "burgers_vector": "1/2⟨110⟩, 2.87 Å long", "line": "⟨112⟩", "glide_plane": "{111}", "defect": "Bi in place of Ag", "series": ["Substitutes for Ag, and its vacancy, at the 1/2⟨110⟩ edge dislocation in Ag, by defect", "Bi in place of Ag at the dislocations of Ag, by dislocation", "Substitutional Bi at the 1/2⟨110⟩ edge dislocation in fcc elements, by host"], "definition": "The defect's energy in the perfect crystal less that at its best place found at the core, each over the same cell without it, so that a positive value means attraction. The defect is defined by the atoms added and removed, and may take any shape.", "cell": "A periodic cell of 744 atoms, 9.9 Å long along the line, has two straight dislocations of opposite sign. Each lies 25 Å from the nearest other, and the cell was strained to cancel its mean normal stresses across the line, which leaves shear stresses of up to 0.5 GPa. Like dislocations repeat every 45 Å on a glide plane, which makes a split or spread core narrower than a lone one. One dislocation takes the defect.", "method": "Plane-wave PAW DFT in our DFT code, at 0 K, with no vibrations or spin–orbit coupling. Every run has a cutoff of 330 eV (the middle of its fade, and below the program's default for many elements), with our DFT code's larger frozen core for Ag, and Gaussian smearing of 0.25 eV. PBEsol relaxed the structures, at its own lattice. The values in r²SCAN and RPBE are single points on those, scaled to each one's own volume. Each supercell's energy follows our DFT code's search for lower electronic states, magnetic ones included. The reference is a perfect supercell of 288 atoms with the same length along the line. Forces are under 0.02 eV/Å, with the atoms over 11 Å across the line from the defect held, on a 1×1×2 k-mesh that is shifted by a quarter step. Half-shifted meshes of 2×2×6 and 3×3×6 in the two cells, run from the same moments with no new search, change PBEsol's binding by +0.02 eV, which is added to each method's value. They also decide between places within 0.08 eV.", "search": "At the core the learned potential PET-MAD made 39 relaxations, from unlike sites and from random leaps. DFT relaxed 5 structures: the lowest of those and some sites picked for their strain or bonding. The perfect crystal was searched likewise, with 1 in DFT.", "known_errors": "This kind of calculation narrowly missed its check against measurements. r²SCAN gave 9 of 13 bindings within a factor of 1.5 (median error 18%), while H in Al, N in Fe, O in Ta and Ag in Al were 36 to 70% too weak. Differences between like cases had 13 of 16 signs right, but a median error of 53%, where 50% was allowed. That covers only the hosts Al, Fe, Ni, Cu, Ag, Ta and W. In a test with embedded-atom potentials, this cell bound a vacancy 16% more strongly in Al and 26% more strongly in Cu than a cell over twice as wide. In 5 DFT repeats, a line at least half as long again changed the binding by 0.015 eV (3%) on average. In 11 random cases, a search twice as wide and from another seed changed none by over 0.03 eV (3%). On nine bindings in Al, Cu, Mo and W, eight of them in smaller cells, r²SCAN in VASP differed by 0.012 eV (2%) on average, and by at most 0.035 eV (9%). On 27 in Al, Nb and Ta it differed by 0.029 eV (4%) on average, and most for Fe, whose moments differed too: by 0.12 eV (14%) in Ta, and by 0.23 eV in Nb, where our DFT code found no binding. In 58 tests of r²SCAN, PBEsol and RPBE on small cells, these settings gave forces within 0.5% of those at 600 eV with the default cores.", "binding_energy_eV": {"PBEsol": 0.37, "r²SCAN": 0.37, "RPBE": 0.3}, "agreement": "All find attraction. They span 0.07 eV, or 20% of their mean size.", "by_place": {"about": "PBEsol's binding at each unlike place that it relaxed, on the relaxations' mesh, plus the finer meshes' change of the best place's binding. So the other rows can be 0.1 eV off.", "columns": ["x from the core's middle (Å)", "y", "the clean site's volume (% over the crystal's)", "nearest atoms", "binding (eV)"], "rows": [[-4.5, 1.5, 5.6, "13 Ag at 2.89–3.49 Å", 0.37], [-6.0, 1.6, 5.7, "13 Ag at 2.89–3.38 Å", 0.36], [18.1, -0.4, 0.0, "12 Ag at 2.93–2.97 Å", -0.02, "between the dislocations"], [-5.5, -0.8, -2.0, "12 Ag at 2.83–3.49 Å", -0.11], [-5.5, -3.2, -2.1, "12 Ag at 2.86–3.02 Å", -0.19]]}, "structures_in_PBEsol": {"about": "Of the main states. Atoms are given in Å from the guest, with z along the line, and at the core y normal to {111}. The crystal's nearest neighbours are 2.87 Å apart. A Löwdin charge depends on its basis, and suits only a comparison of the two places.", "clean_core": {"atoms_unlike_the_crystal's_by_common_neighbour_analysis_in_4.96_ang_of_line": {"hcp": 12, "other": 9}}, "at_the_core": {"ang_from_the_core's_middle": 4.8, "side": "away from the extra half-plane (stretched)", "clean_site's_Voronoi_volume_percent_over_the_crystal's": 5.6, "nearest_atoms": "13 Ag at 2.89–3.49 Å", "ang_off_its_site": 0.01, "host_atoms_that_moved_over_0.3_bonds": 0, "Lowdin_charge_e": -0.68, "moment_added_to_the_cell_muB": 0.0, "atoms": ["Bi 0.00 0.00 0.00", "Ag 0.49 -2.50 -1.37", "Ag -1.58 2.37 0.65", "Ag 1.65 2.31 0.72", "Ag -0.91 -2.49 1.25", "Ag -1.66 0.00 2.45", "Ag 0.01 2.30 -1.89", "Ag 1.59 -0.04 -2.53", "Ag 1.66 -0.03 2.59", "Ag -1.67 0.02 -2.64", "Ag 3.17 -0.03 0.06", "Ag -3.21 0.08 -0.15", "Ag 1.85 -2.43 1.09", "Ag -2.26 -2.37 -1.19", "Ag 0.02 2.25 3.12", "Ag 3.07 2.24 -1.79", "Ag 3.21 -2.38 -1.46", "Ag -3.01 2.37 -1.88"]}, "in_the_perfect_crystal": {"nearest_atoms": "12 Ag at 2.94–2.96 Å", "ang_off_its_site": 0.0, "host_atoms_that_moved_over_0.3_bonds": 0, "Lowdin_charge_e": -0.69, "moment_added_to_the_cell_muB": 0.0, "atoms": ["Bi 0.00 0.00 0.00", "Ag -1.48 0.00 -2.55", "Ag 1.48 0.00 2.55", "Ag 1.48 0.00 -2.55", "Ag -1.49 0.00 2.55", "Ag 1.48 2.41 0.84", "Ag -1.48 -2.41 -0.84", "Ag -1.48 2.41 0.84", "Ag 1.48 -2.41 -0.84", "Ag -2.96 0.00 0.00", "Ag 2.96 0.00 0.00", "Ag 0.00 2.41 -1.72", "Ag 0.00 -2.41 1.72", "Ag 0.00 2.35 3.29", "Ag 0.00 -2.35 -3.29", "Ag -2.88 2.35 -1.66", "Ag 2.88 -2.35 1.66", "Ag -2.88 -2.35 1.66", "Ag 2.88 2.35 -1.67"]}}, "run_times": ["PBEsol relaxation of the host alone in the dipole's cell, with a search for lower electronic states, in our DFT code (744 atoms): 207 s on one H200.", "a search of a defect's sites and shapes, with the learned potential PET-MAD, 2 runs (288 to 744 atoms): 141 to 209 s each on 16 vCPUs (AMD EPYC).", "PBEsol relaxation of the defect in the dipole's cell, with a search for lower electronic states, in our DFT code, 5 runs (744 atoms): 200 to 207 s each on one H100.", "PBEsol single point of the host alone in the dipole's cell, on a finer mesh, in our DFT code (744 atoms): 96 s on one H200.", "PBEsol single point of the defect in the dipole's cell, on a finer mesh, in our DFT code, 2 runs (744 atoms): 230 to 232 s each on one H100.", "r²SCAN single point of the defect in the dipole's cell, with a search for lower electronic states, in our DFT code (744 atoms): 316 s on one H100.", "r²SCAN single point of the host alone in the dipole's cell, with a search for lower electronic states, in our DFT code (744 atoms): 300 s on one H100.", "RPBE single point of the defect in the dipole's cell, with a search for lower electronic states, in our DFT code (744 atoms): 199 s on one H100.", "RPBE single point of the host alone in the dipole's cell, with a search for lower electronic states, in our DFT code (744 atoms): 197 s on one H200.", "PBEsol relaxation of the host alone in the perfect supercell, with a search for lower electronic states, in our DFT code (288 atoms): 394 s on 32 vCPUs (AMD EPYC).", "PBEsol relaxation of the defect in the perfect supercell, with a search for lower electronic states, in our DFT code (288 atoms): 29 s on one H100.", "PBEsol single point of the host alone in the perfect supercell, on a finer mesh, in our DFT code (288 atoms): 27 s on one H200.", "PBEsol single point of the defect in the perfect supercell, on a finer mesh, in our DFT code (288 atoms): 28 s on one H100.", "r²SCAN single point of the defect in the perfect supercell, with a search for lower electronic states, in our DFT code (288 atoms): 43 s on one H100.", "r²SCAN single point of the host alone in the perfect supercell, with a search for lower electronic states, in our DFT code (288 atoms): 821 s on 32 vCPUs (AMD EPYC).", "RPBE single point of the defect in the perfect supercell, with a search for lower electronic states, in our DFT code (288 atoms): 27 s on one H100.", "RPBE single point of the host alone in the perfect supercell, with a search for lower electronic states, in our DFT code (288 atoms): 510 s on 32 vCPUs (AMD EPYC)."]}